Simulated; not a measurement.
{"formula": "Ca4Cu5Si3", "space_group": "Cm", "property": "orbital make-up of the electronic states", "method": {"name": "r²SCAN, with Löwdin's projections of the states", "program": "our DFT code", "known_error": "In our tests on 61 crystals, our DFT code and VASP agreed within 0.05 eV on a centre and 1 point on a share nine times in ten, but another choice of orbitals often changes a share by 10 to 60% of itself, and typically moves a centre by 0.1 eV, or by 0.3 for an early metal's d and 0.7 for a metal's p."}, "notes": ["Our DFT code projects the states on free atoms' orbitals, made orthogonal by Löwdin's method, and our own script averages over energy, so counts and shares are approximate.", "A shell's centre is the mean energy of the middle 80% of its filled states, over all its element's atoms, and its marks are the means around their 10% and 90% points. Its count includes its share of the bonds, so a formally empty shell has one too.", "Energies are from the Fermi level, and states are counted down to −12 eV, or −17 for Si 3p. A shell may have gaps between its marks, so its centre is a mean and needn't be a level. Weight in a distant band can pull a mark far out, and the centre too.", "Densities of states are of both spins, and are converged to about 5%, except beside narrow peaks and in dips. Those at the Fermi level are averaged over about 0.1 eV, so beside a steep edge they take in its tail.", "The rest of the states lies in shells that aren't named, such as most elements' outer s, or in no orbital, as between the atoms. Most metals' empty p shells aren't projected on, so their neighbours' counts and shares take in part of that weight.", "The empty d shell of Ca is projected on for the shares, and not for the counts.", "The d shell of Ca is wide enough to take in part of the neighbours' states, so its weight at the Fermi level can be too high."], "structure": {"cell": {"a": 10.192, "b": 4.283, "c": 10.048, "beta": 92.29}, "sites": [["Ca", "2a", 0, 0, 0], ["Ca", "2a", 0.1965, 0, 0.2904], ["Ca", "2a", 0.4952, 0, 0.4916], ["Ca", "2a", 0.6947, 0, 0.7949], ["Cu", "2a", 0.199, 0, 0.5854], ["Cu", "2a", 0.4045, 0, 0.7919], ["Cu", "2a", 0.4739, 0, 0.1869], ["Cu", "2a", 0.7213, 0, 0.0877], ["Cu", "2a", 0.8981, 0, 0.2921], ["Si", "2a", 0.2954, 0, 1.0076], ["Si", "2a", 0.7944, 0, 0.5146], ["Si", "2a", 0.9769, 0, 0.6947]], "relaxed_in": "r²SCAN", "starting_structure": "a guess, made by putting other elements into a known structure and scaling its cell"}, "values": {"filled_shells": {"Cu 3d": {"electrons_per_atom": 9.8, "centre_eV": -3.23, "lower_mark_eV": -3.9, "upper_mark_eV": -2.3}, "Si 3p": {"electrons_per_atom": 3.8, "centre_eV": -2.79, "lower_mark_eV": -5.2, "upper_mark_eV": -0.7}}, "states_at_the_fermi_level_per_eV_per_atom": 0.29, "mean_states_per_eV_per_atom_in_ranges_from_the_fermi_level": {"−1.5 to 0 eV": 0.39, "−0.3 to 0 eV": 0.2, "0 to 0.3 eV": 0.36, "0 to 1.5 eV": 0.4}, "shares_at_the_fermi_level_percent": {"Ca 3d": 34, "Si 3p": 24, "Cu 3d": 8, "the rest": 33}, "states_at_the_fermi_level_per_eV_per_atom_of_its_element": {"Ca 3d": 0.29, "Cu 3d": 0.057, "Si 3p": 0.28}}, "ground_state": {"method": "r²SCAN", "program": "our DFT code", "energy_above_hull_meV_per_atom": 24, "magnetic_order": "none"}, "notes_on_the_results": {"notes": ["Within 1.5 eV of the Fermi level the density of states, per eV and atom and averaged over about 0.1 eV, is highest (0.57) at −0.75 eV. Within 1.5 eV of the Fermi level it is lowest (0.19) at −0.15 eV."]}, "run_times": {"this_property": ["Our DFT code, r²SCAN single point with density of states, 2 runs (12 atoms, 324 k-points, 2,023-point k-mesh for the density of states): 2.0 to 2.1 min each on 16 vCPUs (AMD EPYC).", "Of these, the runs added for the analysis of the shells (methods run: r²SCAN) used 34 vCPU-minutes.", "Of these, the runs added for the analysis of the Fermi level (methods run: r²SCAN) used 31 vCPU-minutes.", "A calculation may also rest on runs that weren't added for it."]}}